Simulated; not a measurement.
{"property": "how strain changes a point defect's energies", "host": "β-Ga2O3", "formula": "Ga2O3", "defect": "F on a site of O paired with Fe on a site of Ga", "symbol": "F_O–Fe_Ga", "method": "Plane-wave PAW DFT, in a supercell of 170 sites with one k-point away from Γ, Gaussian smearing of 0.01 eV and no symmetry, at 0 K and without vibrations, dispersion or spin–orbit coupling. Each charge starts from its own lowest site, structure and spin, which a search of many sites, rebonded shapes and random moves had found in r²SCAN and HSE06, without strain and with an older build. HSE06 relaxed the atoms to 0.005 eV/Å without strain, and to 0.01 at each strain of the series. DD-r²SCAN and r²SCAN each moved the atoms again, without strain. Each method has its own lattice and elastic constants, and its cutoff's middle is 510 eV in HSE06, 570 eV in DD-r²SCAN and 570 eV in r²SCAN. DD-r²SCAN is a dielectric-dependent global hybrid on r²SCAN, whose 26.5% of exact exchange is the inverse of r²SCAN's optical permittivity. G₀W₀ gives only the slope of the host's gap, on r²SCAN's orbitals and lattice and among 4×2×2 k-points, and warned that its gap or screening isn't converged. Each relaxed cell was searched for lower electronic states, with an open shell's net spin held. A strained one starts from the unstrained structure and magnetic order, so another form may come lower under strain. Dipoles come from the stress less the perfect supercell's, averaged over the defect's own symmetry. Charged formation energies have Kumagai and Oba's correction, with r²SCAN's static permittivity and its slope in the strain. Their dipoles take the band edge's own slope, in place of the program's estimated offset.", "known_error": "Against measurements, and as a share of their mean size, HSE06 missed the volumes of 12 dopants in Si, Ge, GaAs and diamond by 20% on average, the pressure shifts of 16 levels in Si, Ge, GaAs and InP by 19%, and the traceless dipoles of 6 defects in Si and diamond by 26%, with every clear sign right. Most of those levels' shifts are largely the band's own. No other host was checked, and so no oxide or nitride.", "definitions": "Strain and stress are positive in tension. The conventional cell's a lies along x and its b in the plane of x and y, and tensors are listed as xx, yy, zz, yz, xz and xy. The elastic dipole is minus the formation energy's slope in the strain, with the atoms' chemical potentials fixed. The relaxation volume is that energy's slope in the pressure, where 1 Å³ is 6.24 meV/GPa. It's the crystal's change of volume at a fixed number of sites. An atom's listed neighbours are only its nearest, and may leave out bonds that are over about a tenth longer. A charged defect's values depend on where its electrons go, and have the Fermi level tied to the valence band's top unless they name the conduction band. Where a strain splits either edge, dipoles and slopes take its mean, while the series takes the highest valence state and the lowest conduction one. Under biaxial strain the crystal is a film on the named plane with a free face, and under uniaxial stress a bar along the named direction with free sides, both by linear elasticity. The values hold only for the printed form and its copies under the host's symmetry. Any form on an unlike site or along an unlike bond wasn't strained, though it can lie close in energy and have slopes of the other sign.", "notes": ["At the charge +2: In the search this pair lay above its separated parts at every Fermi level, so it isn't bound, and would last only while they can't move.", "All the methods share a supercell and k-point that needn't have the host's symmetry. Where an unpaired electron has nearly equal orbitals to choose from, that can pick one or turn the dipole."], "host_crystal": {"space_group": "C2/m", "a_b_c_Å": {"HSE06": [12.279, 3.042, 5.808], "DD-r²SCAN": [12.163, 3.017, 5.77], "r²SCAN": [12.256, 3.04, 5.809]}, "β_in_HSE06_degrees": 103.8, "volume_per_atom_Å3": {"HSE06": 10.53, "DD-r²SCAN": 10.28, "r²SCAN": 10.51}, "bulk_modulus_GPa": {"HSE06": 181, "DD-r²SCAN": 197, "r²SCAN": 181}, "elastic_constants_in_HSE06_GPa": {"C11": 246, "C12": 127, "C13": 135, "C15": -19, "C22": 357, "C23": 81, "C25": 14, "C33": 358, "C35": 8, "C44": 52, "C46": 18, "C55": 76, "C66": 99}, "band_gap_eV": {"HSE06": 4.19, "DD-r²SCAN": 5.74, "r²SCAN": 3.02}, "gap_under_pressure_meV_per_GPa": {"HSE06": 46.3, "DD-r²SCAN": 44.7, "r²SCAN": 45.0, "G₀W₀": 53.8}, "dipole_to_add_per_unit_charge_for_the_conduction_band_in_HSE06_eV": [8.4, 7.8, 9.0, 0.0, -0.6, 0.0]}, "states": [{"charge": 2, "net_spin_μB": 4, "structure_in_HSE06": {"point_group_within_0.04_Å": "1", "in_words": "One F has 1 Ga at 1.92 Å, 1 Ga at 2.15 Å and 1 Fe at 2.24 Å, and lies 0.17 Å from a site of O, which in the perfect crystal has 3 neighbours at a mean 1.91 Å. One Fe has 5 O at 1.82 to 2.00 Å, and lies 0.15 Å from a site of Ga, which in the perfect crystal has 6 neighbours at a mean 2.00 Å. The largest moments, in μB, are 3.53 on Fe and 0.16 on O.", "nearest_atoms_Å": ["F 0.20 0.84 -0.72", "Fe -0.18 -0.84 0.72", "O 0.14 -2.17 -0.49", "O -1.97 -0.74 0.27", "O 1.63 -0.72 1.17", "Ga -0.33 0.80 -2.56", "O -0.35 0.68 1.91", "O -0.32 -2.31 2.07", "Ga -0.18 2.43 0.68"]}, "Bader_charges_and_volumes_in_HSE06": "F -0.80 e and 12.1 Å³; Fe +2.04 e and 7.0 Å³; the perfect host's Ga +2.01 e and 7.7 Å³; the perfect host's O -1.34 e and 12.4 Å³", "elastic_dipole_eV": {"HSE06": [-2.5, 4.1, 3.5, -2.8, -0.2, -0.6], "r²SCAN": [-2.8, 3.5, 3.1, -2.7, -0.4, -0.5]}, "relaxation_volume_Å3": {"HSE06": 0.9, "DD-r²SCAN": 1.0, "r²SCAN": 0.5}, "relaxation_volume_with_the_Fermi_level_at_the_conduction_band_Å3": {"HSE06": 15.7, "DD-r²SCAN": 15.3, "r²SCAN": 14.9}, "slopes_of_the_formation_energy": {"meV_per_%_of_biaxial_strain": {"(0 0 1)": {"HSE06": 5, "DD-r²SCAN": 0, "r²SCAN": 14}}, "meV_per_%_of_strain_under_uniaxial_stress": {"[1 0 0]": {"HSE06": 48, "DD-r²SCAN": 46, "r²SCAN": 50}}}}, {"charge": 1, "net_spin_μB": 5, "structure_in_HSE06": {"point_group_within_0.04_Å": "1", "in_words": "One F has 1 Ga at 1.92 Å, 1 Fe at 2.19 Å and 1 Ga at 2.20 Å, and lies on a site of O, which in the perfect crystal has 3 neighbours at a mean 1.91 Å. One Fe has 5 O at 1.93 to 2.10 Å and 1 F at 2.19 Å, and lies 0.16 Å from a site of Ga, which in the perfect crystal has 6 neighbours at a mean 2.00 Å. The largest moments, in μB, are 4.24 on Fe, 0.15 on O, 0.13 on O and 0.13 on O.", "nearest_atoms_Å": ["F 0.20 0.82 -0.69", "Fe -0.19 -0.82 0.69", "Ga -0.33 0.81 -2.54", "O -2.06 -0.70 0.24", "O 0.19 -2.25 -0.56", "O -0.31 -2.26 2.05", "O 1.74 -0.68 1.26", "O -0.32 0.85 1.96", "Ga -0.19 2.45 0.74"]}, "Bader_charges_and_volumes_in_HSE06": "F -0.81 e and 12.3 Å³; Fe +1.98 e and 7.6 Å³", "elastic_dipole_eV": {"HSE06": [2.2, 4.9, 4.3, 0.5, 0.4, 0.1], "DD-r²SCAN": [2.5, 5.3, 0.6, 0.2], "r²SCAN": [1.9, 4.6, 4.1, 0.4, 0.2, 0.1]}, "relaxation_volume_Å3": {"HSE06": 3.2, "DD-r²SCAN": 3.1, "r²SCAN": 2.9}, "relaxation_volume_with_the_Fermi_level_at_the_conduction_band_Å3": {"HSE06": 10.6, "DD-r²SCAN": 10.3, "r²SCAN": 10.1}, "slopes_of_the_formation_energy": {"meV_per_%_of_biaxial_strain": {"(0 0 1)": {"HSE06": -45, "DD-r²SCAN": -51, "r²SCAN": -40}}, "meV_per_%_of_strain_under_uniaxial_stress": {"[1 0 0]": {"HSE06": 5, "DD-r²SCAN": 3, "r²SCAN": 7}}}}, {"charge": 0, "net_spin_μB": 4, "structure_in_HSE06": {"point_group_within_0.04_Å": "1", "in_words": "One F has 1 Ga at 1.89 Å, 1 Ga at 2.13 Å and 1 Fe at 2.26 Å, and lies 0.23 Å from a site of O, which in the perfect crystal has 3 neighbours at a mean 1.91 Å. One Fe has 5 O at 1.98 to 2.19 Å and 1 F at 2.26 Å, and lies on a site of Ga, which in the perfect crystal has 6 neighbours at a mean 2.00 Å. The largest moments, in μB, are 3.63 on Fe.", "nearest_atoms_Å": ["F 0.22 0.87 -0.69", "Fe -0.20 -0.87 0.69", "Ga -0.35 0.72 -2.49", "O -2.13 -0.79 0.26", "O 0.24 -2.44 -0.55", "O 1.76 -0.78 1.35", "Ga -0.22 2.35 0.78", "O -0.32 -2.46 2.10", "O -0.33 0.85 2.04"]}, "Bader_charges_and_volumes_in_HSE06": "F -0.81 e and 12.3 Å³; Fe +1.48 e and 9.3 Å³", "elastic_dipole_eV": {"HSE06": [5.2, 8.4, 6.1, 0.5, 0.4, 0.1], "DD-r²SCAN": [5.5, 9.0, 6.3, 0.4, 0.1], "r²SCAN": [4.6, 8.1, 5.3, 0.5, 0.3, 0.1]}, "relaxation_volume_Å3": {"HSE06": 5.6, "DD-r²SCAN": 5.5, "r²SCAN": 5.1}, "slopes_of_the_formation_energy": {"meV_per_%_of_biaxial_strain": {"(0 0 1)": {"HSE06": -99, "DD-r²SCAN": -106, "r²SCAN": -94}}, "meV_per_%_of_strain_under_uniaxial_stress": {"[1 0 0]": {"HSE06": -9, "DD-r²SCAN": -10, "r²SCAN": -7}}}}], "levels": [{"transition": "(+2/+1)", "above_the_valence_band_eV": {"HSE06": 0.32, "DD-r²SCAN": 0.62, "r²SCAN": 0.18}, "growth_of_its_distance_from_the_valence_band_meV_per_GPa": {"HSE06": 14, "DD-r²SCAN": 13, "r²SCAN": 15}, "growth_of_its_distance_from_the_conduction_band_meV_per_GPa": {"HSE06": 32, "DD-r²SCAN": 31, "r²SCAN": 30}}, {"transition": "(+1/0)", "above_the_valence_band_eV": {"HSE06": 3.01, "DD-r²SCAN": 3.87, "r²SCAN": 2.47}, "growth_of_its_distance_from_the_valence_band_meV_per_GPa": {"HSE06": 15, "DD-r²SCAN": 15, "r²SCAN": 14}, "growth_of_its_distance_from_the_conduction_band_meV_per_GPa": {"HSE06": 31, "DD-r²SCAN": 30, "r²SCAN": 31}}], "agreement_of_the_methods": "Each of the defect's volumes and slopes has 3 methods. Of the 14 that aren't close to zero, they agree on every sign, and their range is a median 10% of the largest size. They agree on the order of the charges' volumes.", "series_in_HSE06": {"hydrostatic_pressure": {"volume_change_%": [-1.5, 0.0, 1.5], "pressure_GPa": [2.8, 0.0, -2.63], "band_gap_eV": [4.316, 4.19, 4.065], "charge_+2": {"change_in_formation_energy_meV": [16, 0, -21], "the_same_at_the_conduction_band_meV": [268, 0, -271], "mean_distance_from_F_to_its_2_nearest_Ga_Å": [2.024, 2.032, 2.04], "mean_distance_from_Fe_to_its_5_nearest_O_Å": [1.887, 1.895, 1.902]}, "charge_+1": {"change_in_formation_energy_meV": [54, 0, -56], "the_same_at_the_conduction_band_meV": [180, 0, -181], "mean_distance_from_F_to_its_1_nearest_Ga_Å": [1.915, 1.92, 1.924], "mean_distance_from_Fe_to_its_5_nearest_O_Å": [1.984, 1.993, 2.002]}, "charge_0": {"change_in_formation_energy_meV": [95, 0, -96], "mean_distance_from_F_to_its_1_nearest_Ga_Å": [1.888, 1.893, 1.898], "mean_distance_from_Fe_to_its_5_nearest_O_Å": [2.076, 2.087, 2.098]}, "(+2/+1)_above_the_valence_band_eV": [0.36, 0.322, 0.287], "(+1/0)_above_the_valence_band_eV": [3.053, 3.012, 2.972]}, "biaxial_strain_on_(0 0 1)": {"strain_%": [-2.0, -1.0, 0.0, 1.0, 2.0], "stress_GPa": [-7.17, -3.62, 0.0, 3.62, 7.17], "volume_change_per_unit_strain": 1.39, "band_gap_eV": [4.386, 4.293, 4.19, 4.038, 3.861], "rise_of_the_valence_top_beyond_its_mean_slope_meV": [-2, -1, 0, 41, 98], "charge_+2": {"change_in_formation_energy_meV": [-23, -8, 0, 81, 186], "the_same_at_the_conduction_band_meV": [368, 198, 0, -223, -472], "mean_distance_from_F_to_its_2_nearest_Ga_Å": [2.031, 2.032, 2.032, 2.031, 2.03], "mean_distance_from_Fe_to_its_5_nearest_O_Å": [1.881, 1.888, 1.895, 1.902, 1.909]}, "charge_+1": {"change_in_formation_energy_meV": [83, 44, 0, -7, -1], "the_same_at_the_conduction_band_meV": [279, 146, 0, -159, -331], "mean_distance_from_F_to_its_1_nearest_Ga_Å": [1.921, 1.921, 1.92, 1.917, 1.914], "mean_distance_from_Fe_to_its_5_nearest_O_Å": [1.975, 1.984, 1.993, 2.002, 2.012]}, "charge_0": {"change_in_formation_energy_meV": [187, 97, 0, -102, -211], "mean_distance_from_F_to_its_1_nearest_Ga_Å": [1.89, 1.891, 1.893, 1.893, 1.894], "mean_distance_from_Fe_to_its_5_nearest_O_Å": [2.065, 2.076, 2.087, 2.099, 2.111]}, "(+2/+1)_above_the_valence_band_eV": [0.428, 0.374, 0.322, 0.234, 0.135], "(+1/0)_above_the_valence_band_eV": [3.117, 3.065, 3.012, 2.917, 2.803]}, "uniaxial_stress_along_[1 0 0]": {"strain_%": [-1.0, 0.0, 1.0], "stress_GPa": [-1.6, 0.0, 1.59], "volume_change_per_unit_strain": 0.39, "band_gap_eV": [4.221, 4.19, 4.157], "charge_+2": {"change_in_formation_energy_meV": [-50, 0, 51], "the_same_at_the_conduction_band_meV": [11, 0, -15], "mean_distance_from_F_to_its_2_nearest_Ga_Å": [2.035, 2.032, 2.029], "mean_distance_from_Fe_to_its_5_nearest_O_Å": [1.892, 1.895, 1.898]}, "charge_+1": {"change_in_formation_energy_meV": [-6, 0, 7], "the_same_at_the_conduction_band_meV": [25, 0, -26], "mean_distance_from_F_to_its_1_nearest_Ga_Å": [1.916, 1.92, 1.923], "mean_distance_from_Fe_to_its_5_nearest_O_Å": [1.99, 1.993, 1.996]}, "charge_0": {"change_in_formation_energy_meV": [9, 0, -9], "mean_distance_from_F_to_its_1_nearest_Ga_Å": [1.891, 1.893, 1.895], "mean_distance_from_Fe_to_its_5_nearest_O_Å": [2.084, 2.087, 2.09]}, "(+2/+1)_above_the_valence_band_eV": [0.366, 0.322, 0.278], "(+1/0)_above_the_valence_band_eV": [3.027, 3.012, 2.996]}}, "run_times": ["HSE06 relaxation and search for lower states of the perfect supercell, in the DFT code (170 atoms): 29 s on one H200.", "HSE06 relaxation and search for lower states, in the DFT code, 3 runs (170 atoms): 32 to 51 s each on one H100.", "HSE06 relaxations and searches for lower states under strain of the perfect supercell, in the DFT code, 2 runs (170 atoms): 53 to 57 s each on one H200.", "HSE06 relaxations and searches for lower states under strain of the perfect supercell, in the DFT code (170 atoms): 91 s on one H100.", "HSE06 relaxations and searches for lower states under strain, in the DFT code, 3 runs (170 atoms): 194 to 328 s each on one H100.", "DD-r²SCAN relaxation and search for lower states of the perfect supercell, in the DFT code (170 atoms): 42 s on one H200.", "DD-r²SCAN relaxation and search for lower states, in the DFT code, 3 runs (170 atoms): 43 to 74 s each on one H100.", "r²SCAN relaxation and search for lower states of the perfect supercell, in the DFT code (170 atoms): 139 s on 8 vCPUs (AMD EPYC).", "r²SCAN relaxation and search for lower states, in the DFT code, 3 runs (170 atoms): 374 to 611 s each on 8 vCPUs (AMD EPYC 9755)."]}